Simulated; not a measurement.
{"property": "ideal shear strength", "host": "Nb", "host_structure": "bcc", "load": "shear on (1 2 3) along [1 1 -1]", "series": ["Ideal strengths of bcc Nb", "The ideal strength of bcc crystals in shear on (1 2 3) along [1 1 -1]"], "definition": "The crystal's (1 2 3) planes, whose normal is z, are sheared evenly towards [1 1 -1], which is x, with its atoms and the other five stresses relaxed. The ideal strength is the first peak of the true stress against the engineering strain, along a path that keeps the cell's periodicity and the symmetry that the load leaves. It is an upper bound for a crystal with no defects, and real ones usually fail far below it.", "method": "r²SCAN, PBEsol and RPBE each relaxed the crystal and followed its own path, in VASP 6.6.1 (a patched build), in a cell of 1 atom with 16,384 k-points and Methfessel–Paxton smearing of 0.16 eV. All values are from plane waves to 600 eV and the PAW dataset Nb_sv_GW. Stresses were corrected for the basis's Pulay stress. An optimiser of ours relaxed whatever the load's symmetry leaves free, until what was left should change the stress by about 1% or 0.02 GPa, though a point, even the peak, can be some 6% high where the crystal is about to give way. The highest point was then nudged, within that symmetry, and relaxed again more tightly. A fall of under 2% or 0.12 GPa isn't counted as a peak. The peak is the highest calculated point, so its strain can be off by half a step, and its stress can be about 2% low. The runs had no spin, and at the highest stress a start from parallel moments found no lower state. r²SCAN's path was tested near its highest stress, and further back if it was unstable there. The test took the phonons by finite displacements (Phonopy), at the 32 wavevectors of a supercell of 32 atoms with 152 k-points, and long waves in every direction from the elastic constants under that stress. It misses instabilities at other wavevectors, and any that has healed by that strain. Wavevectors are in the conventional cell's reciprocal vectors. There is no spin–orbit coupling, zero-point motion or temperature.", "known_errors": "On the cases calculated so far, the main method missed its check against published measurements, most of them taken from abstracts or at second hand: a crystal's lowest limit in shear differed from the stress at an indenter's first pop-in by 38% (1.9 GPa) at the median of 22 crystals, and was the higher in 12, and the order was right in 83% of the pairs whose measurements differ by over 30%. In a sample of cases, a finer k-mesh with less smearing moved most peaks by under 1%, but several metals' by up to 7%. Where a curve pauses, the mesh can also decide whether that pause counts as the first peak, and so change the value severalfold. Single points in a second code, our DFT code, on the same structures gave most peak stresses within 2%, and all over 1 GPa within 6%. A metal's first slope is less certain than its peak. ", "doubts": ["Some of these results are doubtful; see the notes after them."], "peak_stress_GPa": {"r2SCAN": 9.01, "PBEsol": 9.99, "RPBE": 8.68}, "strain_at_the_peak_percent": {"r2SCAN": 24.5, "PBEsol": 26.2, "RPBE": 24.5}, "how_the_path_ends": {"r2SCAN, PBEsol and RPBE": "The stress passes through a smooth peak."}, "earlier_instability": "In r²SCAN no tested phonon or long wave is clearly unstable at a strain of 24.5%, where the stress is 100% of its highest.", "peak_stress_over_modulus_under_this_load_r2SCAN": 0.373, "unstrained_crystal": {"space_group": "Im-3m (229)", "conventional_cell_to_which_the_indices_refer": {"r2SCAN": {"a_ang": 3.303}, "PBEsol": {"a_ang": 3.272}, "RPBE": {"a_ang": 3.329}}, "structure_r2SCAN": {"cell_ang": [[-0.954, 2.039, 1.766], [-0.954, -2.549, 0.883], [2.861, 0.0, 0.0]], "atoms_ang": ["Nb 0.000 0.000 0.000"]}}, "path_r2SCAN": {"columns": ["strain_percent", "stress_GPa", "energy_meV_per_atom", "volume_change_percent", "strain_along_z_percent", "the_Nb–Nb_bond_that_stretches_most_ang"], "rows": ["0.0 | 0.0 | 0.0 | 0.0 | 0.0 | 2.861", "1.4 | 0.38 | 0.3 | 0.0 | 0.5 | 2.887", "1.92 | 0.35 | 0.5 | 0.0 | 0.1 | 2.893", "2.4 | 0.34 | 0.7 | 0.0 | 0.0 | 2.901", "3.5 | 0.71 | 1.3 | 0.1 | 0.3 | 2.919", "7.0 | 1.99 | 6.7 | 0.1 | 1.7 | 2.98", "10.5 | 3.22 | 16.7 | 0.2 | 3.1 | 3.047", "14.0 | 4.91 | 32.1 | 0.4 | 3.9 | 3.106", "17.5 | 6.62 | 54.6 | 0.7 | 4.4 | 3.155", "21.0 | 8.09 | 83.5 | 1.1 | 4.8 | 3.204", "24.5 | 9.01 | 117.9 | 1.5 | 5.2 | 3.25", "26.2 | 8.96 | 136.7 | 1.7 | 5.3 | 3.268"]}, "tests_of_stability_r2SCAN": {"columns": ["strain_percent", "lowest_phonon", "stiffness_of_the_softest_long_wave_GPa"], "rows": ["24.5 | 1.64 THz at q = (0.25, -0.25, -0.25) | 4.0"]}, "path_PBEsol_strain_percent_and_stress_GPa": "0.0 0.0; 1.4 0.52; 3.5 1.05; 5.2 1.58; 7.0 2.29; 10.5 3.81; 14.0 5.62; 17.5 7.42; 21.0 8.93; 24.5 9.92; 26.2 9.99; 27.1 9.89; 28.0 9.2", "path_RPBE_strain_percent_and_stress_GPa": "0.0 0.0; 1.4 0.47; 3.5 1.07; 7.0 2.09; 10.5 3.45; 14.0 5.02; 17.5 6.56; 21.0 7.9; 24.5 8.68; 26.2 8.63", "at_the_highest_stress_r2SCAN": {"space_group": "P-1 (2)", "stresses_xx_yy_zz_yz_xz_xy_GPa_tension_positive": [0.0, 0.0, 0.0, 0.01, 9.01, -0.01], "bonds_in_the_cell_with_their_lengths_unstrained_and_here_ang": ["1 Nb–Nb: 2.86 to 3.25", "1 Nb–Nb: 3.30 to 3.58", "1 Nb–Nb: 3.30 to 3.38", "1 Nb–Nb: 2.86 to 2.84", "1 Nb–Nb: 2.86 to 2.78", "1 Nb–Nb: 2.86 to 2.73", "1 Nb–Nb: 3.30 to 3.10"], "structure": {"cell_ang": [[-0.432, 1.955, 1.857], [-0.789, -2.564, 0.928], [2.782, 0.0, 0.0]], "atoms_ang": ["Nb 0.000 0.000 0.000"]}}, "notes_on_the_results": {"doubts": ["In r²SCAN the structure changes abruptly, or the stress dips, just past 1.4% strain and 0.38 GPa, so its highest stress may be another form's."]}, "run_times": ["r²SCAN relaxation of the crystal, in VASP (1 atoms): 208 s on 16 vCPUs (AMD EPYC).", "r²SCAN relaxations along the path, in VASP, 12 runs (1 atoms): 1,435 to 6,927 s each on 16 vCPUs (AMD EPYC, Intel Xeon).", "r²SCAN single point at the peak, and a trial of moments, in VASP (1 atoms): 1,721 s on 16 vCPUs (AMD EPYC).", "r²SCAN phonons and stiffness of the unstrained crystal, in VASP (32 atoms): 2,210 s on 32 vCPUs (AMD EPYC).", "r²SCAN phonons and stiffness of the strained crystal, in VASP (32 atoms): 12,886 s on 32 vCPUs (Intel Xeon).", "PBEsol relaxation of the crystal, in VASP (1 atoms): 25 s on 16 vCPUs (AMD EPYC).", "PBEsol relaxations along the path, in VASP, 4 runs (1 atoms): 944 to 1,872 s each on 16 vCPUs (AMD EPYC, Intel Xeon).", "RPBE relaxation of the crystal, in VASP (1 atoms): 26 s on 16 vCPUs (AMD EPYC).", "RPBE relaxations along the path, in VASP, 4 runs (1 atoms): 695 to 1,861 s each on 16 vCPUs (AMD EPYC)."]}